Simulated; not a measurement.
{"series": "Adsorption of HCl on the H-ended close-packed faces of group IV, beyond DFT", "what_changes": "the crystal", "about": "These values are gathered from the members' own records, and the series may have further members that aren't given here. A pair of members is compared in the methods that have both. The methods disagree on it if two put it in opposite orders, each by more than any stated margin, and it's otherwise too close to tell if one is within that margin. Signs are counted likewise. A percentage is null where the mean size is within the margin. Agreement between methods doesn't show that they're right.", "quantities": [{"quantity": "adsorption energy, in eV", "methods_and_checks": ["Plane-wave PAW DFT, with one adsorbate in a periodic slab's cell. A learned potential proposed the poses, r²SCAN+rVV10 relaxed the best, and the other functionals took its lowest structure, which they relaxed again on metals and left as it was elsewhere, so another form may be lower in them. Each value is for the lowest structure found in which the adsorbate stays whole, counted from the clean slab and the free adsorbate, and is negative for binding. A member that reacted in every start, or in effect in its lowest structure, is missing. Reactions weren't searched for and no barrier was calculated, so a member with no remark on a lower product may be only metastable too. Members can also differ in their cell, as each one's coverage shows, and unlike surfaces in their slab's thickness and in how fully they're ended. The methods beyond DFT are single points on r²SCAN+rVV10's structures. The RPA takes the whole slab and PBEsol's orbitals, and rSE adds renormalised single excitations. A CCSD(T)-corrected value is RPA+rSE's on the slab, or failing that r²SCAN+rVV10's, plus CCSD(T)'s difference from it on a capped cluster."], "members": [{"member": "diamond(111), with one H on each top C atom", "note": "1.1 per nm²; no bond to the surface; in r²SCAN+rVV10 its class is unchecked against measurements; in CCSD(T) its class is unchecked against measurements", "CCSD(T)-corrected": -0.11, "RPA+rSE": -0.12, "RPA": -0.07, "r²SCAN+rVV10": -0.14, "rev-vdW-DF2": -0.12, "RPBE-D3": -0.15, "HSE06-D3": -0.16, "ωB97M-V": -0.14}, {"member": "4H-SiC(000-1), with one H on each top C atom", "note": "1.0 per nm²; no bond to the surface; in r²SCAN+rVV10 its class is unchecked against measurements; in CCSD(T) its class is unchecked against measurements", "CCSD(T)-corrected": -0.15, "RPA+rSE": -0.16, "RPA": -0.1, "r²SCAN+rVV10": -0.17, "rev-vdW-DF2": -0.16, "RPBE-D3": -0.21, "HSE06-D3": -0.22, "ωB97M-V": -0.18}, {"member": "4H-SiC(0001), with one H on each top Si atom", "note": "1.0 per nm²; no bond to the surface; in r²SCAN+rVV10 its class is unchecked against measurements; in CCSD(T) its class is unchecked against measurements", "CCSD(T)-corrected": -0.1, "RPA+rSE": -0.1, "RPA": -0.06, "r²SCAN+rVV10": -0.11, "rev-vdW-DF2": -0.12, "RPBE-D3": -0.14, "HSE06-D3": -0.17, "ωB97M-V": -0.12}, {"member": "Si(111), with one H on each top Si atom", "note": "0.9 per nm²; no bond to the surface; in r²SCAN+rVV10 its class is unchecked against measurements; in CCSD(T) its class is unchecked against measurements", "CCSD(T)-corrected": -0.11, "RPA+rSE": -0.11, "RPA": -0.07, "r²SCAN+rVV10": -0.12, "rev-vdW-DF2": -0.13, "RPBE-D3": -0.14, "HSE06-D3": -0.17, "ωB97M-V": -0.12}], "agreement": {"margin": 0.05, "all methods": {"on_each_member's_sign": {"agree": 4, "disagree": 0}, "on_each_pair's_order": {"agree": 0, "disagree": 0, "too_close_to_tell": 6}}, "RPA+rSE against CCSD(T)-corrected": {"on_each_member's_sign": {"agree": 4, "disagree": 0}, "on_each_pair's_order": {"agree": 0, "disagree": 0, "too_close_to_tell": 6}, "mean_difference": -0.005, "mean_absolute_difference_as_percent_of_the_mean_size": 4.3, "mean_absolute_difference_in_changes_between_members_as_percent_of_their_mean_size": null}, "RPA against CCSD(T)-corrected": {"on_each_member's_sign": {"agree": 4, "disagree": 0}, "on_each_pair's_order": {"agree": 0, "disagree": 0, "too_close_to_tell": 6}, "mean_difference": 0.0425, "mean_absolute_difference_as_percent_of_the_mean_size": 36.2, "mean_absolute_difference_in_changes_between_members_as_percent_of_their_mean_size": null}, "r²SCAN+rVV10 against CCSD(T)-corrected": {"on_each_member's_sign": {"agree": 4, "disagree": 0}, "on_each_pair's_order": {"agree": 0, "disagree": 0, "too_close_to_tell": 6}, "mean_difference": -0.0175, "mean_absolute_difference_as_percent_of_the_mean_size": 14.9, "mean_absolute_difference_in_changes_between_members_as_percent_of_their_mean_size": null}, "rev-vdW-DF2 against CCSD(T)-corrected": {"on_each_member's_sign": {"agree": 4, "disagree": 0}, "on_each_pair's_order": {"agree": 0, "disagree": 0, "too_close_to_tell": 6}, "mean_difference": -0.015, "mean_absolute_difference_as_percent_of_the_mean_size": 12.8, "mean_absolute_difference_in_changes_between_members_as_percent_of_their_mean_size": null}, "RPBE-D3 against CCSD(T)-corrected": {"on_each_member's_sign": {"agree": 4, "disagree": 0}, "on_each_pair's_order": {"agree": 0, "disagree": 0, "too_close_to_tell": 6}, "mean_difference": -0.0425, "mean_absolute_difference_as_percent_of_the_mean_size": 36.2, "mean_absolute_difference_in_changes_between_members_as_percent_of_their_mean_size": null}, "HSE06-D3 against CCSD(T)-corrected": {"on_each_member's_sign": {"agree": 4, "disagree": 0}, "on_each_pair's_order": {"agree": 0, "disagree": 0, "too_close_to_tell": 6}, "mean_difference": -0.0625, "mean_absolute_difference_as_percent_of_the_mean_size": 53.2, "mean_absolute_difference_in_changes_between_members_as_percent_of_their_mean_size": null}, "ωB97M-V against CCSD(T)-corrected": {"on_each_member's_sign": {"agree": 4, "disagree": 0}, "on_each_pair's_order": {"agree": 0, "disagree": 0, "too_close_to_tell": 6}, "mean_difference": -0.0225, "mean_absolute_difference_as_percent_of_the_mean_size": 19.1, "mean_absolute_difference_in_changes_between_members_as_percent_of_their_mean_size": null}}}]}